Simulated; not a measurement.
{"material": "P4₂/nmc HfO₂(001) on Fm-3m KF(100)", "family": "junctions of semiconductors and insulators", "design": {"substrate": "KF", "film": "HfO2 P4_2/nmc", "fit": 1}, "method": "One abrupt interface between two stoichiometric slabs in vacuum, at 0 K, with the film strained to the substrate. Indices are on the axes of each space group's standard setting. Each crystal was relaxed beforehand in r²SCAN+rVV10 in VASP. The learned potential PET-MAD ranked its faces and endings, and with D3 chose the arrangement, and but for magnetic metals and some other magnets set the film's thinning and inner displacements and each slab's far face, which DFT holds as they are. r²SCAN+rVV10 in our DFT code (PAW, 480 eV, dipole correction) relaxed up to 6 Å on each side of the interface, and the same atoms of each slab alone, for up to three pairs of endings. The values are those of the pair with the highest work of separation less the cost of its two cuts, which is the potential's less what the bare slabs gain in DFT. Band edges are those of the unstrained bulk crystals in HSE06, plus any spin–orbit shift from r²SCAN in VASP, lined up by the atoms' potentials in each slab's middle, and followed to the interface along any field there.", "check_against_measurements": {"summary": "The valence offsets were compared with published measurements on 103 pairs, whatever face was measured, and the conduction offsets on 40, many of them derived from measured gaps. They were 0.91 and 0.93 eV off (root mean square). Half of the valence offsets were within 0.38 eV, but 19 missed by over 1 eV, and the worst by 3.9 eV. Sorted afterwards, those with a face that is said to be made neutral by a partly filled plane, or with a warning of a field, did no better than predicting no change, and those with a gap of over 6 eV were about 1.2 eV off. The work and the dipole are unchecked. About a fifth of the library was added after this comparison: most of its magnets, ordered alloys and semimetals, every crystal of over 24 atoms, and those with Pr, Nd or a noble gas.", "properties": {"valence offset": {"bar": "missed, with a mean error in a change of 0.92 eV, against a bar of 0.35 and 1.76 for predicting no change", "least_change_taken_as_resolved": "0.95 eV"}, "conduction offset": {"bar": "missed, with a mean error in a change of 0.70 eV, against a bar of 0.35 and 1.42 for predicting no change", "least_change_taken_as_resolved": "0.95 eV"}}}, "known_limit": "Our DFT code often warns that a k-mesh, which is shifted off Γ, lacks the crystal's symmetry. For 107 bulk crystals with that warning, the HSE06 gaps were within 0.1 eV of VASP's. Its effect on the slabs is untested.", "warnings": ["Nothing tests how far the two crystals would react in time, or whether this interface could be grown. Other faces, endings or oxygen contents can give very different values."], "caution": "Some of these results are doubtful; see the notes after them.", "substrate": {"formula": "KF", "space_group": "Fm-3m", "lattice_lengths_A": [5.277, 5.277, 5.277], "face": "(100)", "cells_in_the_ending": 1, "outer_planes_before_relaxing": "KF, KF at 2.6 Å", "on_the_relaxed_bare_face": "each element's outermost atom lies at a depth of 0.0 Å for K and 0.0 Å for F", "hse06_gap_eV": 8.4, "r2scan_rvv10_gap_without_spin_orbit_coupling_eV": 6.93, "spin_orbit_coupling_included": false, "bare_ionisation_energy_eV": 7.66, "bare_electron_affinity_eV": -0.74}, "film": {"formula": "HfO2", "space_group": "P4_2/nmc", "lattice_lengths_A": [3.564, 3.564, 5.152], "face": "(001)", "cells_in_the_ending": 1, "outer_planes_before_relaxing": "O, Hf at 1.0 Å, O at 2.1 Å, O at 2.6 Å", "on_the_relaxed_bare_face": "each element's outermost atom lies at a depth of 0.0 Å for O and 0.8 Å for Hf", "note": "The lattice lengths are the unstrained crystal's, and the bare levels the strained film's.", "hse06_gap_eV": 6.3, "r2scan_rvv10_gap_without_spin_orbit_coupling_eV": 5.16, "spin_orbit_coupling_included": true, "bare_ionisation_energy_eV": 8.65, "bare_electron_affinity_eV": 2.34}, "fit": "1 cell of HfO₂(001) on 1 of KF(100), with [010] along [011], in 13.9 Å² and 35 atoms; the film is strained by +4.7% and +4.7% in the plane and −1.7% along its normal", "values": {"valence_offset_eV": 1.81, "conduction_offset_eV": -0.28, "work_of_separation_J_per_m2": 0.86, "shortest_distance_across_A": 2.5, "interface_dipole_eV": 2.81, "alignment": "straddling (type I), with the lower conduction edge in HfO₂ and the higher valence edge in HfO₂"}, "standard_errors": {}, "definitions": {"valence_offset_eV": "The film's valence edge less the substrate's.", "conduction_offset_eV": "The film's conduction edge less the substrate's.", "work_of_separation_J_per_m2": "The energy to part the interface into two relaxed slabs, with the film still strained.", "shortest_distance_across_A": "The shortest distance between an atom of the substrate and one of the film.", "interface_dipole_eV": "How far joining raises the film's levels against the substrate's, from where a common vacuum level puts them."}, "search": ["the learned potential PET-MAD, with D3's dispersion, relaxed 32 placings, and has a work of separation of 0.93 J/m² for this one", "KF ends, before relaxing and in one cell of its face, in KF, KF at 2.6 Å", "HfO₂ ends, before relaxing and in one cell of its face, in O, Hf at 1.0 Å, O at 2.1 Å, O at 2.6 Å"], "other_endings": [], "bonding": "shortest distance across 2.50 Å (Hf–F, the film's atom first); contacts within 1.17 times their covalent radii and 0.7 Å of both atoms' shortest: Hf–F 7.2 per nm² at 2.50 Å, O–K 14.4 per nm² at 2.67–2.68 Å", "structure": {"cell_A": [[3.731, 0.0, 0.0], [0.0, 3.731, 0.0], [0.0, 0.0, 50.4]], "symbols": "K F K F K F K F K F K F K F O Hf O O Hf O O Hf O O Hf O O Hf O O Hf O O Hf O", "substrate_atoms": 14, "positions_from_the_learned_potential_A": [[0.0, 3.73, 7.62], [1.87, 1.86, 7.64], [1.87, 1.87, 10.26], [0.0, 0.01, 10.25], [0.0, 0.0, 12.91], [1.87, 1.87, 12.91], [1.87, 1.87, 15.54], [0.0, 0.0, 15.54], [0.0, 0.0, 18.18], [1.87, 1.87, 18.18], [1.87, 1.85, 20.82], [0.0, 3.72, 20.83], [0.04, 3.65, 23.42], [1.9, 1.77, 23.57], [2.21, 3.21, 42.78], [0.4, 3.22, 41.98], [0.12, 1.35, 41.21], [1.38, 3.23, 40.07], [1.12, 1.33, 39.27], [3.01, 1.61, 38.42], [1.13, 0.19, 37.46], [2.99, 0.55, 36.55], [2.99, 2.41, 35.56], [1.13, 0.55, 35.01], [1.13, 2.41, 34.02], [3.0, 2.41, 33.03], [1.13, 0.55, 32.48], [2.99, 0.55, 31.49], [2.63, 2.42, 30.59], [0.3, 0.56, 29.61], [0.02, 2.4, 28.77], [1.92, 2.67, 27.99], [0.04, 1.53, 26.77], [1.91, 1.8, 26.02], [1.91, 3.63, 25.34]], "relaxed_positions_A": [[0.0, 3.73, 7.62], [1.87, 1.86, 7.64], [1.87, 1.87, 10.26], [0.0, 0.01, 10.25], [0.0, 0.0, 12.91], [1.87, 1.87, 12.91], [1.87, 1.87, 15.54], [0.0, 0.0, 15.54], [0.0, 0.0, 18.18], [1.87, 1.87, 18.18], [1.88, 1.84, 20.84], [0.01, 3.71, 20.8], [0.04, 3.67, 23.42], [1.9, 1.8, 23.54], [2.18, 3.22, 42.78], [0.37, 3.22, 41.97], [0.09, 1.35, 41.2], [1.35, 3.23, 40.06], [1.09, 1.33, 39.26], [2.98, 1.61, 38.41], [1.1, 0.19, 37.45], [2.97, 0.55, 36.54], [2.97, 2.41, 35.55], [1.11, 0.55, 35.0], [1.1, 2.41, 34.01], [2.97, 2.41, 33.02], [1.1, 0.55, 32.47], [2.97, 0.55, 31.48], [2.61, 2.41, 30.58], [0.29, 0.56, 29.61], [0.02, 2.4, 28.78], [1.92, 2.67, 27.99], [0.04, 1.55, 26.76], [1.91, 1.83, 26.03], [1.91, 3.66, 25.34]], "largest_force_eV_per_A": 0.053}, "notes_on_the_results": {"warnings": ["In the slab of HfO₂, the elements' potentials have shifted from the bulk's by amounts that differ by 0.38 eV, and their mean places its edges.", "The joined cell has rearranged, moving an atom of Hf in HfO₂ by 1.7 Å, and another search could end elsewhere.", "Alone, the slab of HfO₂ has rearranged, moving an atom of Hf by 1.6 Å, much as in the joined cell. Its bare levels are that slab's, and the work is measured against it.", "In the joined cell, through much of the slab of HfO₂, some distances between neighbours have changed by about 0.5 Å beyond any strain, so it may no longer have the structure that is named."]}, "run_times": ["structure search with the learned potential PET-MAD and D3 (35 atoms): 133 s on 16 vCPUs (AMD EPYC).", "r²SCAN+rVV10 potentials and edges of a bulk crystal in our DFT code, 2 runs (2 to 6 atoms): 4 to 5 s each on 16 vCPUs (AMD EPYC).", "HSE06 band edges of a bulk crystal in our DFT code, 2 runs (2 to 6 atoms): 5 to 7 s each on 16 vCPUs (AMD EPYC).", "r²SCAN+rVV10 relaxation of a slab in our DFT code, 3 runs (14 to 35 atoms): 17 to 91 s each on 16 vCPUs (Intel Xeon).", "r²SCAN+rVV10 single point of a slab in our DFT code, 3 runs (14 to 35 atoms): 9 to 42 s each on 16 vCPUs (Intel Xeon)."]}